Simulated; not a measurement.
{"property": "segregation of a dopant, solute or vacancy to a planar fault", "host": "InN", "host_structure": "wurtzite", "fault": "I2 stacking fault on (0 0 0 1)", "guest": "interstitial Cu, at a charge of +1", "series": ["Interstitials at the I2 stacking fault on (0 0 0 1) in wurtzite InN"], "definition": "A segregation energy is that of the cell with the guest at a site, less that with it at the reference, 9.4 Å from the fault's middle. A negative one means that the fault binds the guest. The cell has a uniform background of opposite charge, and no free carriers. The record is for this charge alone, which needn't be the stable one. The fault is polar: in r²SCAN an electron's potential energy steps by −0.19 eV across it, as the height rises towards the cation face. So a positive guest lies 0.190 eV higher anywhere above the fault, until free carriers screen the step. Its energies are shifted to count from the crystal on the other side, with the repeated cell's own field taken out. Every method takes r²SCAN's step, so they agree more than they otherwise would.", "method": "r²SCAN, with plane waves and PAW, in a fixed periodic cell of 192 sites, in which the faults lie 23 Å apart and the guest 12.3 Å from its images. The learned potential PET-MAD, which knows no charge, relaxed 32 starts, in the empty spheres and bonds near the fault and far from it. r²SCAN relaxed every atom from 21 starts, among them the potential's lowest forms, shaken and without symmetry. The plane waves faded out smoothly about a cutoff of 510 eV, with Gaussian smearing of 0.01 eV, and energies are taken to zero width. The k-mesh was 2×2×1, shifted off Γ. The DFT code's search for lower electronic states ran on each final structure, and included magnetic ones. HSE06 and PBEsol repeated the main sites as single points on r²SCAN's structures, at 480 and 480 eV. The structures were scaled by 0.998 for PBEsol, which brings the pure host to that functional's own volume. There is no spin–orbit coupling, and no vibration or temperature. Neighbours are listed out to 2.64 Å, or to 1.22 times the nearest one's distance if that is more.", "known_errors": "No segregation energy has been checked against a measurement. Wider or longer cells moved ten guests' energies by 0.003 eV (3%) on average, and at most by 0.019. A search with about three times the starts, and harder shakes, changed one of 32 cases drawn at random by over 0.01 eV: an interstitial H, by 0.08. None of those guests had a lone pair.", "segregation_energy_on_the_lowest_site_found_in_the_fault's_own_layers_eV": {"r2SCAN": -0.106, "HSE06": -0.16, "PBEsol": -0.086}, "agreement": "The methods agree on the sign. They span 0.074, or 63% of their mean size.", "sites": [{"height_ang": -1.11, "segregation_energy_eV": {"r2SCAN": -0.106, "HSE06": -0.16, "PBEsol": -0.086}, "r2SCAN": {"neighbours_ang": "1 N at 2.113, 3 N at 2.157, 3 In at 2.633", "bader_charge_e": 0.42, "gap_on_a_mesh_that_misses_the_band_edges_eV": 1.01}}, {"height_ang": 1.74, "segregation_energy_eV": {"r2SCAN": -0.012}, "r2SCAN": {"neighbours_ang": "1 N at 2.095, 3 N at 2.166, 3 In at 2.618", "bader_charge_e": 0.42, "gap_on_a_mesh_that_misses_the_band_edges_eV": 1.02}}, {"height_ang": -3.69, "segregation_energy_eV": {"r2SCAN": -0.009}, "r2SCAN": {"neighbours_ang": "3 N at 2.064, 3 In at 2.548", "bader_charge_e": 0.41, "gap_on_a_mesh_that_misses_the_band_edges_eV": 1.0}}, {"height_ang": 4.91, "segregation_energy_eV": {"r2SCAN": 0.195}, "r2SCAN": {"neighbours_ang": "3 N at 2.066, 3 In at 2.552", "bader_charge_e": 0.41, "gap_on_a_mesh_that_misses_the_band_edges_eV": 1.02}}, {"height_ang": -9.43, "role": "the reference", "stands_at_eV": 0.0, "r2SCAN": {"neighbours_ang": "3 N at 2.066, 3 In at 2.552", "bader_charge_e": 0.41, "gap_on_a_mesh_that_misses_the_band_edges_eV": 1.09}}, {"height_ang": 10.63, "segregation_energy_eV": {"r2SCAN": 0.191}, "r2SCAN": {"neighbours_ang": "3 N at 2.066, 3 In at 2.552", "bader_charge_e": 0.41, "gap_on_a_mesh_that_misses_the_band_edges_eV": 1.09}}], "clean_fault_r2SCAN": {"energy_mJ_per_m2": 83.4, "expansion_along_the_normal_ang": 0.038, "volume_for_each_site_ang3": 15.62}, "perfect_crystal_r2SCAN": {"space_group": "P6_3mc (186)", "unstrained_cell_to_which_the_indices_refer": {"a_ang": 3.548, "b_ang": 3.548, "c_ang": 5.722, "alpha": 90.0, "beta": 90.0, "gamma": 120.0}, "bulk_modulus_at_fixed_shape_and_sites_GPa": 140, "unstrained_gap_eV": 0.08}, "structures_r2SCAN": {"about": "The atoms are those nearest the guest, in Å from it, with z along the fault's normal.", "cell_ang": [[10.643, -6.145, 0.0], [0.0, 12.289, 0.0], [-1.774, -1.024, 22.926]], "at_a_height_of_-1.11_ang": ["Cu 0.000 0.000 0.000", "N 0.003 0.002 -2.113", "N 0.003 -2.026 0.738", "N -1.753 1.015 0.738", "N 1.758 1.015 0.738", "In 0.003 -2.153 -1.514", "In -1.863 1.079 -1.514", "In 1.868 1.079 -1.513", "In -1.863 -1.076 1.528", "In 1.868 -1.075 1.528", "In 0.003 2.155 1.528"], "at_the_reference": ["Cu 0.000 0.000 0.000", "N 1.740 1.005 0.477", "N 0.000 -2.010 0.477", "N -1.741 1.005 0.477", "In 1.909 -1.102 1.286", "In -1.909 -1.102 1.286", "In 0.000 2.204 1.286", "In 0.000 -2.081 -1.762", "In 1.801 1.040 -1.762", "In -1.802 1.040 -1.762", "N 1.784 -1.030 -2.406", "N 0.000 2.060 -2.406", "N -1.785 -1.030 -2.406", "N 1.791 -1.034 3.407", "N -1.792 -1.035 3.407", "N 0.000 2.068 3.407"]}, "run_times": ["r²SCAN relaxation of the perfect crystal, in the DFT code (4 atoms): 14 s on 8 vCPUs (AMD EPYC).", "r²SCAN relaxation of a fault, with single points of it and of the perfect crystal, in the DFT code, 2 runs (16 to 36 atoms): 78 to 188 s each on 16 vCPUs (AMD EPYC).", "a search of a guest's sites and forms on the learned potential PET-MAD (192 atoms): 283 s on 16 vCPUs (AMD EPYC).", "r²SCAN runs of the wide cell without a guest, in the DFT code, 2 runs (192 atoms): 47 to 160 s each on 16 vCPUs (AMD EPYC, Intel Xeon).", "r²SCAN relaxation and single point of a guest at one site, in the DFT code, 21 runs (193 atoms): 530 to 2,681 s each on 16 vCPUs (AMD EPYC, Intel Xeon).", "HSE06 single points on r²SCAN's structures, in the DFT code (193 atoms): 55 s on one H100.", "PBEsol search for the perfect crystal's volume, in the DFT code (4 atoms): 5 s on 8 vCPUs (AMD EPYC).", "PBEsol single points on r²SCAN's structures, in the DFT code, 2 runs (193 atoms): 257 to 288 s each on 16 vCPUs (AMD EPYC)."]}